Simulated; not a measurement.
{"formula": "SnCO3", "space_group": "Pnma", "property": "band gap", "method": {"name": "HSE06, without phonons or spin–orbit coupling, but for the values that name the coupling", "program": "dft", "known_error": "In our tests on crystals other than halides to which it gave 4 to 6 eV, HSE06 missed 14 measured band gaps by 0.4 eV on average, nearly always too narrow, and 28 edges of absorption by as much, either way."}, "notes": ["HSE06's band edges were sought on its k-mesh, at points where the ground state's bands lie at or near their edges, and where its own levels pointed to a narrower gap. So a place that symmetry doesn't fix is usually taken from those bands, and is only rough.", "The change that spin–orbit coupling makes to the gap is from HSE06 made self-consistent with it.", "Coordinates of k are in the reciprocal axes of the conventional cell."], "caution": "The crystal's structure or ground state is in some doubt; see the notes after the results.", "structure": {"cell": {"a": 5.903, "b": 5.136, "c": 9.011}, "sites": [["Sn", "4c", 0.2492, 0.25, 0.0744], ["C", "4c", 0.3915, 0.25, 0.6705], ["O", "4c", 0.3975, 0.25, 0.5255], ["O", "8d", 0.116, 0.5322, 0.2392]], "relaxed_in": "r²SCAN+rVV10", "starting_structure": "a guess, made by putting other elements into another crystal's structure, and relaxing or resizing it with learned potentials"}, "values": {"band_gap_eV": 4.79, "gap_type": "indirect", "valence_top_at": "near k = (0.5, 0.33, 0)", "conduction_bottom_at": "Γ", "least_direct_gap_eV": 5.13, "least_direct_gap_at": "near k = (0.4, 0.32, 0)", "band_gap_with_spin_orbit_eV": 4.76, "least_direct_gap_with_spin_orbit_eV": 5.08}, "ground_state": {"method": "r²SCAN+rVV10", "program": "dft", "energy_above_hull_meV_per_atom": 174, "band_gap_eV": 4.02, "band_gap_with_spin_orbit_eV": 4.0, "magnetic_order": "none"}, "notes_on_the_results": {"notes": ["The remaining notes are on the crystal's structure and ground state.", "Learned potentials relaxed some other structures of this formula and put them higher, and DFT didn't calculate them, so one may still be lower."]}, "run_times": {"this_property": ["HSE06 single point with band energies, 2 runs (20 atoms): 14 s (16 k-points, bands at 7 k-points) and 14 s (18 k-points, bands at 2 k-points) on 16 vCPUs (AMD EPYC).", "HSE06+SOC single point with band energies (20 atoms, 18 k-points, bands at 2 k-points): 82 s on 16 vCPUs (AMD EPYC).", "Together these used 29 vCPU-minutes."]}}